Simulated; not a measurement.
{"property": "nucleation of a metal on a surface: a small cluster, flat against heaped", "metal": "Ru", "atoms": 4, "substrate": "bare monoclinic HfO₂(-111)", "series": ["Ru clusters on bare monoclinic HfO₂(-111), by the number of atoms", "Clusters of 4 atoms on bare monoclinic HfO₂(-111), by the metal", "Clusters of 4 Ru atoms, by the substrate"], "slab": "The slab was cut from the bulk crystal, with 3 trilayers, of which the lowest is held. Its back is bare and relaxed. Its cell has 108 atoms.", "method": "Plane-wave PAW DFT, with a dipole correction, a 2×2 k-mesh and 0.03 eV of Gaussian smearing, from which the energies are extrapolated to none. r²SCAN+rVV10 (cutoff 570 eV) chose the structures. PBEsol (510 eV) and rev-vdW-DF2 (510 eV) relaxed those again wherever they give a value, with no wider search. All are on r²SCAN+rVV10's lattice. HSE06+D3(BJ) (510 eV) gives single points on r²SCAN+rVV10's structures. In the DFT code each final energy had a search for lower electronic states with collinear spins, which doesn't try every magnetic order. There is no spin–orbit, zero-point or thermal term, and no vibrations were calculated. The free atom is in each method's lowest state, which needn't be the real atom's.", "search": "The learned potentials PET-MAD-S v1.6.0 and PET-OMat-S v1.0.0 (with D3) and a third one relaxed 470 random, grown and altered starts, and any that split or came within 4.3 Å of its periodic image was dropped. r²SCAN+rVV10 at 450 eV on a 1×1 k-mesh shifted off Γ began to relax 21 of their low structures, and went on with 8, of which 3 had the full settings. A potential also chose some of the relaxations' steps, but every structure here ends on DFT's own forces (at most 0.06 eV/Å, or 0.08 in the other relaxed methods).", "definitions": "A cluster is heaped if an atom sits on top of others, or stands over 1.2 Å above one and clearly further from the slab, so an upright one counts. Any other is called flat, and can be tilted, puckered or even three-dimensional. Either may be a saddle. One under which a bond of the slab has parted counts apart, as reacted. Reactions, alloying and defects weren't searched for. But for their difference, the energies are of the lower of flat and heaped, and a positive binding is a gain.", "known_errors": "This method missed our own marks against measurements. In r²SCAN+rVV10, dimers' binding on metals had a median error of 47% (0.09 eV; always guessing the measured median gives 34%), too strong in 6 of 14, with the right sign in 10 of 11 changes over 0.1 eV. Lone atoms' binding, nearly all on metals, had a median error of 26% (0.53 eV; always guessing the measured median gives 15%), too strong in 21 of 26, with the right sign in 48 of 62 changes over 0.1 eV. Whether the flat cluster of six is the lower gave the observed wetting in 50 of 59 pairs, and wrongly said 'wets' in 9 and 'does not wet' in 0, while guessing that metals alone are wetted gets 50. No nitride, silica or passivated face was among these. A search of twice the effort from another seed, on 25 random pairs of this sort, ended over 0.1 eV lower for 8 of 129 structures and as much higher for 1 (by at most 1.2 eV, or 11% of that one's binding against free atoms). It found 6 forms that the first hadn't, and missed 3. With a denser mesh (and a metal one layer thicker) or a wider sheet, the binding per atom of 12 clusters of four against free atoms moved by at most 0.09 eV (2%). Heaped less flat moved by at most 0.11 eV (10% of its mean size), but for one case whose new search missed the lowest heap, by 2.0 eV.", "doubts": ["Some of these results are doubtful; see the notes after them."], "energies_eV": {"heaped less flat, for the whole cluster (positive if flat is lower)": {"r²SCAN+rVV10": 0.17, "PBEsol": -0.03, "rev-vdW-DF2": 0.38, "HSE06+D3(BJ)": 0.39}, "binding per atom, against lone adatoms": {"r²SCAN+rVV10": 1.51, "PBEsol": 1.47, "rev-vdW-DF2": 1.47, "HSE06+D3(BJ)": 1.29}, "binding of the last atom, against a lone adatom": {"r²SCAN+rVV10": 2.37, "PBEsol": 2.28, "rev-vdW-DF2": 2.34}, "energy per atom over the bulk metal": {"r²SCAN+rVV10": 2.66, "PBEsol": 2.9, "rev-vdW-DF2": 2.73}, "binding per atom, against free atoms": {"r²SCAN+rVV10": 4.01, "PBEsol": 4.87, "rev-vdW-DF2": 4.43, "HSE06+D3(BJ)": 3.51}, "binding against two clusters, of 2 and 2 atoms": {"r²SCAN+rVV10": 2.44, "PBEsol": 2.62, "rev-vdW-DF2": 2.7, "HSE06+D3(BJ)": 2.28}}, "agreement_on_the_sign": {"heaped less flat, for the whole cluster (positive if flat is lower)": "too close to tell, as a value is within 0.05 eV of zero", "binding per atom, against lone adatoms": "all 4 methods agree"}, "structures_in_r²SCAN+rVV10": {"surface_cell_ang": [[11.87, 0.0], [-4.94, 11.03]], "flat": {"shape": "planar", "raised_atoms": 0, "distances_between_neighbours_ang": [2.28, 2.29, 2.39, 2.4], "each_atom's_nearest_in_the_slab_ang": ["O 2.27", "O 2.04", "O 2.28, O 2.54", "O 2.24, Hf 2.56"], "heights_over_the_clean_slab's_highest_atom_but_H_ang": [1.25, 1.27, 0.98, 1.06], "largest_move_of_a_slab_atom_but_H_ang": 0.62, "bader_charge_e": 0.26, "atoms'_Hirshfeld_moments_muB": [1.3, 1.6, 1.8, 1.1], "moment_of_the_cell_muB": 6.0, "highest_filled_and_lowest_empty_level_on_the_mesh_from_the_vacuum_eV": [-4.61, -3.66], "binding_within_the_cluster_lifted_off_and_frozen_eV": 10.14, "binding_of_that_frozen_cluster_to_the_slab_eV": 5.89, "distance_to_its_periodic_image_ang": 8.6, "atoms_from_its_middle_ang": ["Ru -1.65 0.00 0.11", "Ru -0.04 -1.61 0.13", "Ru 0.04 1.68 -0.16", "Ru 1.65 -0.08 -0.08"], "nearest_slab_atoms_ang": ["O -0.37 -3.20 -1.10", "O 3.18 -0.68 -1.60", "O -3.18 -0.58 -1.46", "O 0.11 3.76 -1.09", "O -0.03 1.59 -2.70", "Hf 1.09 -0.24 -2.57", "Hf -1.97 1.03 -2.34", "O -0.87 -0.86 -2.69", "Hf -2.03 -2.40 -2.08", "Hf 1.33 3.16 -2.64", "O -2.57 3.10 -1.73"]}, "heaped": {"shape": "three-dimensional", "raised_atoms": 1, "distances_between_neighbours_ang": [2.3, 2.38, 2.49, 2.51, 2.53, 2.87], "each_atom's_nearest_in_the_slab_ang": ["O 2.15", "Hf 4.18", "O 2.21, O 2.22", "O 2.19, O 2.38"], "heights_over_the_clean_slab's_highest_atom_but_H_ang": [1.19, 2.68, 0.64, 0.82], "largest_move_of_a_slab_atom_but_H_ang": 0.43, "bader_charge_e": 0.26, "atoms'_Hirshfeld_moments_muB": [1.3, 1.7, 1.3, 1.5], "moment_of_the_cell_muB": 6.0, "highest_filled_and_lowest_empty_level_on_the_mesh_from_the_vacuum_eV": [-4.35, -3.77], "binding_within_the_cluster_lifted_off_and_frozen_eV": 9.91, "binding_of_that_frozen_cluster_to_the_slab_eV": 5.95, "distance_to_its_periodic_image_ang": 9.5, "atoms_from_its_middle_ang": ["Ru 1.55 -0.42 -0.15", "Ru -0.04 0.28 1.35", "Ru -0.66 1.32 -0.69", "Ru -0.84 -1.18 -0.51"], "nearest_slab_atoms_ang": ["O 2.47 -1.06 -1.99", "O -1.61 -1.13 -2.56", "O -0.86 1.29 -2.89", "O -0.68 3.45 -1.31", "O -1.24 -3.39 -1.29", "Hf 0.41 -0.51 -2.73", "Hf -2.82 0.66 -2.49", "Hf 0.54 2.88 -2.87", "Hf 3.44 0.98 -2.20", "Hf -2.91 -2.77 -2.30", "O -3.38 2.76 -1.89", "O -3.98 -0.93 -1.78"]}}, "states_in_HSE06+D3(BJ)": {"flat": {"moment_of_the_cell_muB": 6.0, "highest_filled_and_lowest_empty_level_on_the_mesh_from_the_vacuum_eV": [-4.86, -3.01]}, "heaped": {"moment_of_the_cell_muB": 6.0, "highest_filled_and_lowest_empty_level_on_the_mesh_from_the_vacuum_eV": [-4.58, -3.33]}, "clean slab": {"band_edges_from_the_vacuum_on_a_2x2_mesh_through_Gamma_eV": [-7.52, -1.91]}, "D3's_part_of_heaped_less_flat_which_can_jump_with_coordination_eV": 0.42}, "lone_adatom": {"binding_against_the_free_atom_eV": {"r²SCAN+rVV10": 2.49, "PBEsol": 3.39, "rev-vdW-DF2": 2.95, "HSE06+D3(BJ)": 2.22}, "in_r²SCAN+rVV10": {"each_atom's_nearest_in_the_slab_ang": ["O 2.03, O 2.08"], "heights_over_the_clean_slab's_highest_atom_but_H_ang": [0.27], "largest_move_of_a_slab_atom_but_H_ang": 0.63, "bader_charge_e": 0.13, "atoms'_Hirshfeld_moments_muB": [0.0], "moment_of_the_cell_muB": 0.0, "highest_filled_and_lowest_empty_level_on_the_mesh_from_the_vacuum_eV": [-4.64, -2.87]}}, "free_atom's_unpaired_electrons": {"r²SCAN+rVV10": 4.0, "PBEsol": 4.0, "rev-vdW-DF2": 4.0, "HSE06+D3(BJ)": 4.0}, "bulk_metal_cohesive_energy_eV": {"r²SCAN+rVV10": 6.67, "PBEsol": 7.77, "rev-vdW-DF2": 7.16}, "clean_slab_in_r²SCAN+rVV10": {"band_edges_from_the_vacuum_on_a_2x2_mesh_through_Gamma_eV": [-6.84, -2.35]}, "other_runs": "Those of the lone adatom, the clean slab and the other references are in this pair's record of two atoms, and each smaller cluster's in its own.", "notes_on_the_results": {"doubts": ["With 1 Ru a reacted structure lies lower in r²SCAN+rVV10, so the intact ones that the energies use are only metastable.", "The program questioned the state or energy of the lone adatom in HSE06+D3(BJ) (dispersion_reference_change), the flat cluster in HSE06+D3(BJ) (dispersion_reference_change) and the heaped cluster in HSE06+D3(BJ) (dispersion_reference_change)."]}, "run_times": ["relaxations with a learned potential, and not DFT, 5 runs (112 atoms): 1 to 21 s each on one shared H100.", "search for a cluster's structures on the learned potential PET-MAD-S v1.6.0 (112 atoms): 1,043 s on 8 vCPUs (AMD EPYC).", "search for a cluster's structures on the learned potential PET-OMat-S v1.0.0 (112 atoms): 718 s on 8 vCPUs (AMD EPYC).", "r²SCAN+rVV10 points of a first look at a cluster, in the DFT code, 10 runs (112 atoms): 445 to 671 s each on 8 vCPUs (AMD EPYC).", "r²SCAN+rVV10 points of a first look at a cluster (first steps chosen on PET-OMat-S v1.0.0, corrected to them), in the DFT code, 6 runs (112 atoms): 419 to 790 s each on 8 vCPUs (AMD EPYC).", "r²SCAN+rVV10 points of a first look at a cluster (first steps chosen on PET-MAD-S v1.6.0, corrected to them), in the DFT code, 5 runs (112 atoms): 658 to 1,027 s each on 8 vCPUs (AMD EPYC).", "r²SCAN+rVV10 points that relax a cluster (first steps chosen on PET-MAD-S v1.6.0, corrected to them), in the DFT code, 2 runs (112 atoms): 244 to 365 s each on 8 vCPUs (AMD EPYC).", "r²SCAN+rVV10 points that relax a cluster (first steps chosen on PET-OMat-S v1.0.0, corrected to them), in the DFT code, 5 runs (112 atoms): 309 to 723 s each on 8 vCPUs (AMD EPYC).", "r²SCAN+rVV10 points that relax a cluster, in the DFT code (112 atoms): 488 s on 8 vCPUs (AMD EPYC).", "r²SCAN+rVV10 points that relax a cluster, with the search for lower states (first steps chosen on PET-MAD-S v1.6.0, corrected to them), in the DFT code, 2 runs (112 atoms): 1,527 to 3,044 s each on 16 vCPUs (AMD EPYC).", "r²SCAN+rVV10 points that relax a cluster, with the search for lower states (first steps chosen on PET-OMat-S v1.0.0, corrected to them), in the DFT code (112 atoms): 3,327 s on 16 vCPUs (AMD EPYC).", "PBEsol points that relax a cluster, with the search for lower states (first steps chosen on PET-MAD-S v1.6.0, corrected to them), in the DFT code (112 atoms): 758 s on 16 vCPUs (AMD EPYC).", "rev-vdW-DF2 points that relax a cluster, with the search for lower states (first steps chosen on PET-MAD-S v1.6.0, corrected to them), in the DFT code (112 atoms): 861 s on 16 vCPUs (AMD EPYC).", "HSE06+D3(BJ) single point of a cluster on its slab, with the search for lower states, in the DFT code, 2 runs (112 atoms): 230 to 353 s each on one H200.", "r²SCAN+rVV10 single points of a cluster lifted off its slab, with the search for lower states, in the DFT code, 2 runs (4 atoms): 226 to 293 s each on 8 vCPUs (AMD EPYC).", "PBEsol points that relax a cluster, with the search for lower states (first steps chosen on PET-OMat-S v1.0.0, corrected to them), in the DFT code (112 atoms): 1,184 s on 16 vCPUs (AMD EPYC).", "rev-vdW-DF2 points that relax a cluster, with the search for lower states (first steps chosen on PET-OMat-S v1.0.0, corrected to them), in the DFT code (112 atoms): 1,207 s on 16 vCPUs (AMD EPYC)."]}